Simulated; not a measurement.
{"series": "Adsorption of SiMe3Cl on the Cl-ended (100) faces of Si and Ge", "what_changes": "the share of Ge", "about": "These values are gathered from the members' own records, and the series may have further members that aren't given here. A pair of members is compared in the methods that have both. The methods disagree on it if two put it in opposite orders, each by more than any stated margin, and it's otherwise too close to tell if one is within that margin. Signs are counted likewise. A percentage is null where the mean size is within the margin. Agreement between methods doesn't show that they're right.", "quantities": [{"quantity": "adsorption energy, in eV", "methods_and_checks": ["Plane-wave PAW DFT, with one adsorbate in a periodic slab's cell. A learned potential proposed the poses, r²SCAN+rVV10 relaxed the best, and the other functionals took its lowest structure, which they relaxed again on metals and left as it was elsewhere, so another form may be lower in them. Each value is for the lowest structure found in which the adsorbate stays whole, counted from the clean slab and the free adsorbate, and is negative for binding. A member that reacted in every start, or in effect in its lowest structure, is missing. Reactions weren't searched for and no barrier was calculated, so a member with no remark on a lower product may be only metastable too. Members can also differ in their cell, as each one's coverage shows, and unlike surfaces in their slab's thickness and in how fully they're ended."], "members": [{"member": "Si(100)-(2×1), with one Cl on each dimer atom", "note": "0.8 per nm²; no bond to the surface; its class is unchecked against measurements", "r²SCAN+rVV10": -0.3, "rev-vdW-DF2": -0.28, "RPBE-D3": -0.29, "HSE06-D3": -0.36, "ωB97M-V": -0.34}, {"member": "Si₀.₅Ge₀.₅(100)-(2×1), with one Cl on each dimer atom", "note": "0.8 per nm²; no bond to the surface; its class is unchecked against measurements", "r²SCAN+rVV10": -0.31, "rev-vdW-DF2": -0.28, "RPBE-D3": -0.3, "HSE06-D3": -0.36, "ωB97M-V": -0.34}, {"member": "Ge(100)-(2×1), with one Cl on each dimer atom", "note": "0.8 per nm²; no bond to the surface; its class is unchecked against measurements", "r²SCAN+rVV10": -0.3, "rev-vdW-DF2": -0.27, "RPBE-D3": -0.28, "HSE06-D3": -0.35, "ωB97M-V": -0.33}], "agreement": {"margin": 0.05, "all methods": {"on_each_member's_sign": {"agree": 3, "disagree": 0}, "on_each_pair's_order": {"agree": 0, "disagree": 0, "too_close_to_tell": 3}}, "rev-vdW-DF2 against r²SCAN+rVV10": {"on_each_member's_sign": {"agree": 3, "disagree": 0}, "on_each_pair's_order": {"agree": 0, "disagree": 0, "too_close_to_tell": 3}, "mean_difference": 0.0267, "mean_absolute_difference_as_percent_of_the_mean_size": 8.8, "mean_absolute_difference_in_changes_between_members_as_percent_of_their_mean_size": null}, "RPBE-D3 against r²SCAN+rVV10": {"on_each_member's_sign": {"agree": 3, "disagree": 0}, "on_each_pair's_order": {"agree": 0, "disagree": 0, "too_close_to_tell": 3}, "mean_difference": 0.0133, "mean_absolute_difference_as_percent_of_the_mean_size": 4.4, "mean_absolute_difference_in_changes_between_members_as_percent_of_their_mean_size": null}, "HSE06-D3 against r²SCAN+rVV10": {"on_each_member's_sign": {"agree": 3, "disagree": 0}, "on_each_pair's_order": {"agree": 0, "disagree": 0, "too_close_to_tell": 3}, "mean_difference": -0.0533, "mean_absolute_difference_as_percent_of_the_mean_size": 17.6, "mean_absolute_difference_in_changes_between_members_as_percent_of_their_mean_size": null}, "ωB97M-V against r²SCAN+rVV10": {"on_each_member's_sign": {"agree": 3, "disagree": 0}, "on_each_pair's_order": {"agree": 0, "disagree": 0, "too_close_to_tell": 3}, "mean_difference": -0.0333, "mean_absolute_difference_as_percent_of_the_mean_size": 11.0, "mean_absolute_difference_in_changes_between_members_as_percent_of_their_mean_size": null}}}]}